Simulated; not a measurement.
{"subject": "Diffusion of B as an interstitial, or on a site beside an interstitial Si atom, at charge 0, along the Σ9 (221)[1-10] symmetric tilt boundary of Si (diamond)", "series": ["Interstitials diffusing along the Σ9 (221)[1-10] symmetric tilt boundary of Si (diamond), in which the moving element or its charge changes", "Diffusion of B as an interstitial, or on a site beside an interstitial Si atom, at charge 0, along grain boundaries of Si (diamond), in which the boundary changes"], "method": "Plane-wave PAW r²SCAN, at a cutoff of 300 eV, with no spin–orbit coupling, zero-point energy, tunnelling or entropy. The periodic cell has 204 sites and one defect, 11.5 Å from its images. Its size is fixed, as are the atoms at its second boundary, 15.5 Å away. The perfect crystal's cell has 216 sites, and meshes that are about as dense. A learned potential proposed the defect's forms and the hops between them, some of several atoms at once, within about 4.5 Å of the boundary. An optimiser of ours then relaxed on r²SCAN's forces the forms that might be lowest, and the forms and saddles of the lowest routes, aiming at 0.03 eV/Å, on 4 k-points and with a Gaussian smearing of 0.01 eV. For some lesser hop it found only a path that stays under the route's top, and no saddle. Each relaxed hop was traced from end to end, in steps that move no atom by more than about 0.7 Å, so a short one may have no points but its ends and its top. No frequencies were calculated. Each energy is a single point on 4 k-points, with a search for lower electronic states, extrapolated from a smearing of 0.01 eV. In the hybrids that search is the program's lighter one. The other methods are such single points on r²SCAN's deciding structures, on 4 k-points, scaled to their own volume of Si: HSE06 (300 eV, lengths × 0.999), DD-PBE0 (300 eV, lengths × 1.0024) and PBEsol (300 eV, lengths × 0.9978). Lengths, charges and moments are r²SCAN's. DD-PBE0 is a dielectric-dependent hybrid, whose share of exact exchange, 0.085, is one over r²SCAN's electronic permittivity of the host. Levels are means over the k-points, counted from the perfect crystal's valence edge. One with little share near the defect is the host's. A route is a chain of hops that carries B on without end, at least partly along the named direction, and its migration barrier is its highest point over that defect's lowest form. A guest and its vacancy or extra atom travel together, within about half the cell's width, so routes on which they part are left out. Each migration barrier counts from the lowest state in its own cell, so where the boundary binds the mover it can have a higher one than the crystal and still carry more.", "known_errors": "In random cases with a gap, a second search, twice as hard and on another potential, changed the easiest direction's value by 0.14 eV on average (10% of the mean value), and by over 0.1 eV in 2 of 12, and the other direction's by 0.05 eV on average (3% of the mean value), and by over 0.1 eV in 1 of 10. In tests, mostly of metals' grain boundaries, a new search in a cell of about twice the area changed the easiest direction's value by 0.15 eV on average (8% of the mean value), and by over 0.1 eV in 7 of 12, and the other direction's by 0.13 eV on average (6% of the mean value), and by over 0.1 eV in 3 of 11. One ordered boundary or interface at 0 K isn't a real one, which is more disordered and has many routes.", "lab_check": "Too few measurements could be compared to pass or fail our migration barriers in semiconductors. The mean error of r²SCAN was 1.39 eV for 5 activation energies of guests in polycrystalline Si, two of them of one guest (51% of their size, with 4 of ours too low). A dopant's measured one includes the cost of forming the defect that carries it, which a migration barrier doesn't. Counted instead from the dopant on its site, as we did only afterwards, As's two values are 30 and 33% too low.", "clean_boundary": {"method": "r²SCAN", "crystal": "diamond", "sigma": 9, "disorientation_deg": 38.94, "energy_J_m2": 0.226, "excess_volume_A": 0.08, "roomiest_hole_radius_A": 2.63, "roomiest_hole_radius_in_the_bulk_A": 2.36, "repeat_in_coincidence_cells": 1, "found_by": "A search of 747 trials on interatomic potentials, ranked by the learned PET-MAD, varied the grains' slide, the boundary's number of atoms and its repeat, at the crystal's composition. r²SCAN relaxed the lowest candidates, and this is the lowest of those that ended soundly, or the simplest that ties with it."}, "gap_of_the_perfect_crystal_eV": {"r²SCAN": 0.77, "HSE06": 1.13, "DD-PBE0": 0.99, "PBEsol": 0.47}, "doubts": ["Some of these results are doubtful; see the notes after them."], "in_the_perfect_crystal": [{"defect": "B as an interstitial, or on a site beside an interstitial Si atom", "searched": {"PET-MAD": {"starts": 104, "forms": 9, "paths": 348}, "r²SCAN": {"forms": 4, "paths": 3, "further_tops_looked_at": 17}}, "forms": [{"form": "A", "B": {"neighbours_A": {"Si": [2.02, 2.09, 2.24, 2.25, 2.25]}, "next_atom_beyond_those_A": 3.74, "Voronoi_volume_A3": 14.6, "from_the_nearest_Si_site_A": 0.06, "Bader_charge_e": -1.57, "moment_muB": 0.0}, "Si_atom_farthest_off_a_site": {"neighbours_A": {"B": [2.02]}, "next_atom_beyond_those_A": 2.5, "Voronoi_volume_A3": 14.7, "from_the_nearest_Si_site_A": 1.96}, "B_to_that_A": 2.02, "host_atoms_well_off_their_sites": 1, "levels": {"r²SCAN": {"highest_filled": {"eV": 0.93, "share_near_the_defect": 0.15}, "lowest_empty": {"eV": 1.0, "share_near_the_defect": 0.19}}, "HSE06": {"highest_filled": {"eV": 1.29, "share_near_the_defect": 0.16}, "lowest_empty": {"eV": 1.36, "share_near_the_defect": 0.18}}}, "over_the_lowest_form_eV": {"r²SCAN": 0.0}}, {"form": "B", "B": {"neighbours_A": {"Si": [1.85, 1.94, 1.94]}, "next_atom_beyond_those_A": 3.24, "Voronoi_volume_A3": 16.5, "from_the_nearest_Si_site_A": 1.16, "Bader_charge_e": -2.13, "moment_muB": 0.32}, "levels": {"r²SCAN": {"highest_filled": {"eV": 0.52, "share_near_the_defect": 0.42}, "lowest_empty": {"eV": 0.77, "share_near_the_defect": 0.3}, "cell_moment_muB": 1.0}}, "over_the_lowest_form_eV": {"r²SCAN": 0.09}}, {"form": "C", "B": {"neighbours_A": {"Si": [2.19, 2.19, 2.19, 2.31, 2.31, 2.31]}, "next_atom_beyond_those_A": 3.33, "Voronoi_volume_A3": 14.3, "from_the_nearest_Si_site_A": 2.23, "Bader_charge_e": -0.76, "moment_muB": 0.28}, "levels": {"r²SCAN": {"highest_filled": {"eV": 0.09, "share_near_the_defect": 0.41}, "lowest_empty": {"eV": 0.71, "share_near_the_defect": 0.33}, "cell_moment_muB": 1.0}}, "over_the_lowest_form_eV": {"r²SCAN": 0.19}}], "main_hops": [{"hop": 1, "between_forms": ["B", "A"], "atoms_that_move_A": [["Si", 1.66], ["B", 1.13]], "B_at_the_top": {"neighbours_A": {"Si": [1.92, 1.97, 2.04]}, "next_atom_beyond_those_A": 2.77, "Voronoi_volume_A3": 17.5, "Bader_charge_e": -1.81, "moment_muB": 0.12}, "levels": {"r²SCAN": {"highest_filled": {"eV": 0.24, "share_near_the_defect": 0.54}, "lowest_empty": {"eV": 0.6, "share_near_the_defect": 0.49}, "cell_moment_muB": 1.0}}, "top_over_its_two_ends_eV": {"r²SCAN": [0.11, 0.2]}, "top_over_the_lowest_form_eV": {"r²SCAN": 0.2}}, {"hop": 2, "between_forms": ["B", "C"], "atoms_that_move_A": [["B", 1.37]], "B_at_the_top": {"neighbours_A": {"Si": [1.98, 2.01, 2.01]}, "next_atom_beyond_those_A": 2.58, "Voronoi_volume_A3": 14.7, "moment_muB": 0.3}, "levels": {"r²SCAN": {"highest_filled": {"eV": 0.08, "share_near_the_defect": 0.49}, "lowest_empty": {"eV": 0.77, "share_near_the_defect": 0.31}, "cell_moment_muB": 1.0}, "HSE06": {"highest_filled": {"eV": 0.22, "share_near_the_defect": 0.51}, "lowest_empty": {"eV": 1.11, "share_near_the_defect": 0.33}, "cell_moment_muB": 1.0}}, "top_over_its_two_ends_eV": {"r²SCAN": [0.18, 0.08]}, "top_over_the_lowest_form_eV": {"r²SCAN": 0.27}}], "lowest_route_in_any_direction": {"hops_in_a_repeat": 4, "repeat_A": 3.85, "highest_hop": 2, "migration_barrier_eV": {"r²SCAN": 0.27, "HSE06": 0.32, "DD-PBE0": 0.39, "PBEsol": 0.73}}}], "at_the_boundary": [{"defect": "B as an interstitial, or on a site beside an interstitial Si atom", "searched": {"PET-MAD": {"starts": 184, "forms": 96, "paths": 421}, "r²SCAN": {"forms": 13, "paths": 8, "further_tops_looked_at": 68}}, "forms": [{"form": "A", "B": {"height_A": 1.29, "neighbours_A": {"Si": [2.07, 2.09, 2.1, 2.2, 2.23]}, "next_atom_beyond_those_A": 3.57, "Voronoi_volume_A3": 13.3, "from_the_nearest_Si_site_A": 0.09, "moment_muB": 0.04}, "Si_atom_farthest_off_a_site": {"height_A": 0.43, "neighbours_A": {"B": [2.09], "Si": [2.46, 2.51, 2.67]}, "next_atom_beyond_those_A": 2.88, "Voronoi_volume_A3": 18.7, "from_the_nearest_Si_site_A": 2.01}, "B_to_that_A": 2.09, "host_atoms_well_off_their_sites": 1, "levels": {"r²SCAN": {"highest_filled": {"eV": 0.38, "share_near_the_defect": 0.51}, "lowest_empty": {"eV": 0.91, "share_near_the_defect": 0.37}, "cell_moment_muB": 1.0}, "HSE06": {"highest_filled": {"eV": 0.51, "share_near_the_defect": 0.53}, "lowest_empty": {"eV": 1.25, "share_near_the_defect": 0.39}, "cell_moment_muB": 1.0}}, "over_the_lowest_form_eV": {"r²SCAN": 0.0}}, {"form": "B", "B": {"height_A": 2.5, "neighbours_A": {"Si": [1.91, 1.94, 1.97]}, "next_atom_beyond_those_A": 3.23, "Voronoi_volume_A3": 18.4, "from_the_nearest_Si_site_A": 1.1, "moment_muB": 0.06}, "host_atoms_well_off_their_sites": 1, "levels": {"r²SCAN": {"highest_filled": {"eV": 0.28, "share_near_the_defect": 0.39}, "lowest_empty": {"eV": 0.86, "share_near_the_defect": 0.32}, "cell_moment_muB": 1.0}}, "over_the_lowest_form_eV": {"r²SCAN": 0.77}}, {"form": "C", "B": {"height_A": 2.16, "neighbours_A": {"Si": [1.9, 1.94, 1.96]}, "next_atom_beyond_those_A": 3.27, "Voronoi_volume_A3": 18.6, "from_the_nearest_Si_site_A": 1.06, "moment_muB": 0.05}, "host_atoms_well_off_their_sites": 1, "levels": {"r²SCAN": {"highest_filled": {"eV": 0.28, "share_near_the_defect": 0.38}, "lowest_empty": {"eV": 0.86, "share_near_the_defect": 0.3}, "cell_moment_muB": 1.0}}, "over_the_lowest_form_eV": {"r²SCAN": 0.92}}, {"form": "D", "B": {"height_A": 2.57, "neighbours_A": {"Si": [2.12, 2.14, 2.16, 2.28, 2.3, 2.31]}, "next_atom_beyond_those_A": 3.69, "Voronoi_volume_A3": 14.9, "from_the_nearest_Si_site_A": 2.17, "moment_muB": 0.0}, "levels": {"r²SCAN": {"highest_filled": {"eV": 0.45, "share_near_the_defect": 0.41}, "lowest_empty": {"eV": 1.07, "share_near_the_defect": 0.13}}}, "over_the_lowest_form_eV": {"r²SCAN": 1.07}}, {"form": "E", "B": {"height_A": 1.54, "neighbours_A": {"Si": [2.13, 2.17, 2.24, 2.26, 2.35, 2.45]}, "next_atom_beyond_those_A": 3.52, "Voronoi_volume_A3": 15.7, "from_the_nearest_Si_site_A": 2.14, "moment_muB": 0.29}, "levels": {"r²SCAN": {"highest_filled": {"eV": 0.27, "share_near_the_defect": 0.45}, "lowest_empty": {"eV": 0.93, "share_near_the_defect": 0.35}, "cell_moment_muB": 1.0}}, "over_the_lowest_form_eV": {"r²SCAN": 1.22}}], "main_hops": [{"hop": 1, "between_forms": ["B", "D"], "atoms_that_move_A": [["B", 1.5], ["Si", 0.84]], "B_at_the_top": {"height_A": 2.57, "neighbours_A": {"Si": [2.12, 2.14, 2.16, 2.28, 2.3, 2.31]}, "next_atom_beyond_those_A": 3.69, "Voronoi_volume_A3": 14.9, "moment_muB": 0.0}, "levels": {"r²SCAN": {"highest_filled": {"eV": 0.45, "share_near_the_defect": 0.47}, "lowest_empty": {"eV": 1.07, "share_near_the_defect": 0.14}}, "HSE06": {"highest_filled": {"eV": 0.73, "share_near_the_defect": 0.47}, "lowest_empty": {"eV": 1.44, "share_near_the_defect": 0.13}}}, "top": "Its higher end, as no barrier was found between the two.", "top_over_its_two_ends_eV": {"r²SCAN": [0.31, 0.0]}, "top_over_the_lowest_form_eV": {"r²SCAN": 1.07}}, {"hop": 2, "between_forms": ["one that isn't listed", "one that isn't listed"], "atoms_that_move_A": [["Si", 2.2], ["B", 1.62]], "B_at_the_top": {"height_A": 0.07, "neighbours_A": {"Si": [1.88, 2.0, 2.06, 2.08]}, "next_atom_beyond_those_A": 3.28, "Voronoi_volume_A3": 14.7, "moment_muB": 0.0}, "levels": {"r²SCAN": {"highest_filled": {"eV": 0.75, "share_near_the_defect": 0.47}, "lowest_empty": {"eV": 1.02, "share_near_the_defect": 0.28}}}, "top_over_the_lowest_form_eV": {"r²SCAN": 1.19}}, {"hop": 3, "between_forms": ["B", "C"], "atoms_that_move_A": [["B", 1.38], ["Si", 1.15], ["Si", 1.09]], "B_at_the_top": {"height_A": 1.73, "neighbours_A": {"Si": [1.97, 1.99, 2.0, 2.48]}, "next_atom_beyond_those_A": 3.27, "Voronoi_volume_A3": 17.4, "moment_muB": 0.33}, "levels": {"r²SCAN": {"highest_filled": {"eV": 0.17, "share_near_the_defect": 0.42}, "lowest_empty": {"eV": 0.85, "share_near_the_defect": 0.41}, "cell_moment_muB": 1.0}}, "top_over_its_two_ends_eV": {"r²SCAN": [0.46, 0.31]}, "top_over_the_lowest_form_eV": {"r²SCAN": 1.23}}, {"hop": 4, "between_forms": ["one that isn't listed", "E"], "atoms_that_move_A": [["B", 1.86], ["Si", 1.69]], "B_at_the_top": {"height_A": 1.25, "neighbours_A": {"Si": [2.01, 2.02, 2.02]}, "next_atom_beyond_those_A": 2.63, "Voronoi_volume_A3": 15.8, "moment_muB": 0.32}, "levels": {"r²SCAN": {"highest_filled": {"eV": 0.26, "share_near_the_defect": 0.55}, "lowest_empty": {"eV": 0.97, "share_near_the_defect": 0.35}, "cell_moment_muB": 1.0}, "HSE06": {"highest_filled": {"eV": 0.37, "share_near_the_defect": 0.56}, "lowest_empty": {"eV": 1.32, "share_near_the_defect": 0.37}, "cell_moment_muB": 1.0}}, "top_over_the_lowest_form_eV": {"r²SCAN": 1.26}}, {"hop": 5, "between_forms": ["C", "E"], "atoms_that_move_A": [["B", 1.44], ["Si", 0.88]], "B_at_the_top": {"height_A": 1.78, "neighbours_A": {"Si": [1.98, 2.0, 2.03]}, "next_atom_beyond_those_A": 2.38, "Voronoi_volume_A3": 15.7, "moment_muB": 0.27}, "levels": {"r²SCAN": {"highest_filled": {"eV": 0.27, "share_near_the_defect": 0.5}, "lowest_empty": {"eV": 0.89, "share_near_the_defect": 0.41}, "cell_moment_muB": 1.0}, "HSE06": {"highest_filled": {"eV": 0.4, "share_near_the_defect": 0.51}, "lowest_empty": {"eV": 1.21, "share_near_the_defect": 0.44}, "cell_moment_muB": 1.0}}, "top_over_its_two_ends_eV": {"r²SCAN": [0.37, 0.07]}, "top_over_the_lowest_form_eV": {"r²SCAN": 1.29}}], "lowest_route_along_[1-10]": {"hops_in_a_repeat": 4, "repeat_A": {"[1-10]": 3.85, "[11-4]": 0.0}, "highest_hop": 1, "migration_barrier_eV": {"r²SCAN": 1.07, "HSE06": 1.38, "DD-PBE0": 1.24, "PBEsol": 1.24}}, "lowest_route_along_[11-4]": {"hops_in_a_repeat": 14, "repeat_A": {"[1-10]": 0.0, "[11-4]": 11.55}, "highest_hop": 5, "migration_barrier_eV": {"r²SCAN": 1.29, "HSE06": 1.53, "DD-PBE0": 1.45, "PBEsol": 1.58}}}], "result": {"in the perfect crystal": {"migration_barrier_eV": {"r²SCAN": 0.27, "HSE06": 0.32, "DD-PBE0": 0.39, "PBEsol": 0.73}}, "along [1-10]": {"migration_barrier_eV": {"r²SCAN": 1.07, "HSE06": 1.38, "DD-PBE0": 1.24, "PBEsol": 1.24}}, "along [11-4]": {"migration_barrier_eV": {"r²SCAN": 1.29, "HSE06": 1.53, "DD-PBE0": 1.45, "PBEsol": 1.58}}, "segregation_energy_eV_negative_if_bound": {"r²SCAN": -1.03, "HSE06": -1.21, "DD-PBE0": -1.06, "PBEsol": -0.83}, "easiest_top_over_the_lowest_state_in_the_perfect_crystal_eV": {"r²SCAN": 0.05, "HSE06": 0.17, "DD-PBE0": 0.19, "PBEsol": 0.41}, "easiest_direction_less_the_perfect_crystal_eV": {"r²SCAN": 0.81, "HSE06": 1.06, "DD-PBE0": 0.85, "PBEsol": 0.51}, "agreement": "The methods agree on the sign. In r²SCAN, HSE06, DD-PBE0 and PBEsol the migration barrier is higher along the boundary. They span 0.55 eV, or 52% of the largest.", "with_the_segregation_energy_counted": {"about": "That difference plus the segregation energy is the change in the activation energy of the flux that this defect carries, while it's dilute and in equilibrium with the perfect crystal. A strongly bound one soon fills its sites, and then gains less. Another defect may carry more.", "easiest_direction_less_the_perfect_crystal_eV": {"r²SCAN": -0.22, "HSE06": -0.15, "DD-PBE0": -0.2, "PBEsol": -0.32}, "agreement": "The methods agree on the sign. In r²SCAN, HSE06, DD-PBE0 and PBEsol that flux has a lower activation energy along the boundary. They span 0.17 eV, or 53% of the largest."}, "log10_rates": {"about": "The common logarithm of (kT/h) exp(−E/kT), per second, with that migration barrier as E. The prefactor is assumed, and entropies and correlation are left out, so it may be off by a few powers of ten. It's for a defect that is already there.", "at_400_C": {"easiest direction": {"r²SCAN": 5.1, "HSE06": 2.8, "DD-PBE0": 3.9, "PBEsol": 3.9, "spread": 2.3}, "perfect crystal": {"r²SCAN": 11.1, "HSE06": 10.8, "DD-PBE0": 10.2, "PBEsol": 7.7, "spread": 3.4}}, "at_1000_C": {"easiest direction": {"r²SCAN": 9.2, "HSE06": 8.0, "DD-PBE0": 8.5, "PBEsol": 8.5, "spread": 1.2}, "perfect crystal": {"r²SCAN": 12.4, "HSE06": 12.2, "DD-PBE0": 11.9, "PBEsol": 10.5, "spread": 1.9}}}}, "structures": {"of": "B as an interstitial, or on a site beside an interstitial Si atom, at the boundary, relaxed in r²SCAN", "cell_A": [[11.549, 0.0, 0.0], [0.0, 11.549, 0.0], [0.0, 0.0, 31.0026]], "boundary_at_z_A": 15.5, "symbols": "Si Si Si Si Si Si Si Si Si Si Si Si Si Si Si Si Si Si Si Si Si Si Si Si Si Si Si Si Si Si Si Si Si Si Si Si Si Si Si Si Si Si Si Si Si Si Si Si Si Si Si Si Si Si Si Si Si Si Si Si Si Si Si Si Si Si Si Si Si Si Si Si Si Si Si Si Si Si Si Si Si Si Si Si Si Si Si Si Si Si Si Si Si Si Si Si Si Si Si Si Si Si Si Si Si Si Si Si Si Si Si Si Si Si Si Si Si Si Si Si Si Si Si Si Si Si Si Si Si Si Si Si Si Si Si Si Si Si Si Si Si Si Si Si Si Si Si Si Si Si Si Si Si Si Si Si Si Si Si Si Si Si Si Si Si Si Si Si Si Si Si Si Si Si Si Si Si Si Si Si Si Si Si Si Si Si Si Si Si Si Si Si Si Si Si Si Si Si Si Si Si Si Si Si B", "lowest_form_A": [[2.89, 6.93, 0.26], [0.96, 5.62, 0.68], [0.96, 10.05, 1.24], [2.89, 8.79, 1.65], [2.89, 3.01, 29.35], [0.96, 4.27, 29.76], [0.96, 11.39, 30.32], [2.89, 1.16, 30.74], [6.74, 6.93, 0.26], [4.81, 5.62, 0.68], [4.81, 10.05, 1.24], [6.74, 8.79, 1.65], [6.74, 3.01, 29.35], [4.81, 4.27, 29.76], [4.81, 11.39, 30.32], [6.74, 1.16, 30.74], [10.59, 6.93, 0.26], [8.66, 5.62, 0.68], [8.66, 10.05, 1.24], [10.59, 8.79, 1.65], [10.59, 3.01, 29.35], [8.66, 4.27, 29.76], [8.66, 11.39, 30.32], [10.59, 1.16, 30.74], [2.89, 1.54, 2.1], [0.96, 0.33, 2.7], [0.96, 4.84, 2.91], [2.89, 3.54, 3.35], [2.89, 8.05, 3.9], [0.97, 6.74, 4.32], [0.97, 11.22, 4.92], [2.89, 9.94, 5.31], [2.89, 2.9, 5.66], [0.97, 1.63, 6.2], [0.97, 6.09, 6.6], [2.89, 4.8, 7.06], [2.89, 9.31, 7.55], [0.97, 8.03, 7.96], [0.97, 0.98, 8.48], [2.9, 11.24, 8.91], [2.89, 4.16, 9.35], [0.97, 2.89, 9.87], [0.97, 7.39, 10.21], [2.89, 6.13, 10.65], [2.92, 10.58, 11.19], [1.02, 9.26, 11.65], [0.98, 2.24, 12.17], [2.89, 0.94, 12.6], [2.88, 5.6, 12.93], [0.97, 4.27, 13.39], [1.1, 8.37, 13.88], [2.55, 8.34, 15.93], [2.89, 0.13, 14.82], [0.96, 10.36, 15.22], [0.93, 4.6, 15.74], [2.88, 5.91, 16.01], [2.88, 1.49, 16.73], [0.96, 2.75, 17.14], [0.93, 10.03, 17.6], [2.88, 11.21, 18.19], [2.88, 6.72, 18.31], [0.96, 8.01, 18.81], [0.96, 3.5, 19.38], [2.88, 4.81, 19.77], [2.88, 0.33, 20.41], [0.96, 1.61, 20.8], [0.96, 8.66, 21.13], [2.88, 9.91, 21.69], [2.88, 5.46, 22.06], [0.96, 6.75, 22.52], [0.96, 2.25, 23.04], [2.88, 3.54, 23.43], [2.88, 10.56, 23.97], [0.96, 0.32, 24.41], [0.96, 7.4, 24.8], [2.88, 8.66, 25.36], [2.88, 4.16, 25.68], [0.96, 5.44, 26.08], [0.96, 0.97, 26.69], [2.88, 2.27, 27.1], [2.89, 9.31, 27.67], [0.96, 10.61, 28.09], [0.96, 6.1, 28.3], [2.89, 7.31, 28.91], [6.74, 1.53, 2.1], [4.81, 0.33, 2.7], [4.82, 4.83, 2.91], [6.74, 3.54, 3.34], [6.74, 8.05, 3.9], [4.81, 6.74, 4.32], [4.82, 11.22, 4.92], [6.74, 9.94, 5.31], [6.74, 2.88, 5.64], [4.82, 1.63, 6.2], [4.82, 6.09, 6.59], [6.74, 4.79, 7.03], [6.74, 9.31, 7.56], [4.82, 8.02, 7.95], [4.82, 0.98, 8.48], [6.74, 11.23, 8.93], [6.74, 4.15, 9.31], [4.82, 2.89, 9.87], [4.81, 7.39, 10.2], [6.74, 6.11, 10.58], [6.73, 10.58, 11.21], [4.81, 9.26, 11.64], [4.8, 2.25, 12.17], [6.73, 0.95, 12.6], [6.74, 5.45, 12.8], [4.79, 4.28, 13.39], [4.66, 8.39, 13.86], [6.7, 7.27, 14.25], [6.7, 0.11, 14.8], [4.78, 10.3, 15.22], [4.84, 4.61, 15.73], [6.74, 5.93, 16.17], [6.72, 1.48, 16.72], [4.8, 2.76, 17.14], [4.81, 10.01, 17.58], [6.72, 11.22, 18.2], [6.73, 6.71, 18.4], [4.81, 8.0, 18.82], [4.81, 3.5, 19.38], [6.73, 4.8, 19.8], [6.73, 0.33, 20.42], [4.8, 1.61, 20.8], [4.8, 8.66, 21.12], [6.73, 9.92, 21.69], [6.73, 5.46, 22.08], [4.81, 6.76, 22.51], [4.8, 2.25, 23.04], [6.73, 3.53, 23.45], [6.73, 10.56, 23.97], [4.81, 0.32, 24.41], [4.81, 7.4, 24.8], [6.73, 8.66, 25.36], [6.73, 4.16, 25.69], [4.81, 5.44, 26.08], [4.81, 0.97, 26.69], [6.73, 2.27, 27.11], [6.73, 9.31, 27.67], [4.81, 10.61, 28.09], [4.81, 6.1, 28.3], [6.74, 7.31, 28.9], [10.59, 1.53, 2.1], [8.66, 0.33, 2.7], [8.66, 4.84, 2.91], [10.59, 3.54, 3.34], [10.59, 8.05, 3.9], [8.66, 6.74, 4.31], [8.67, 11.22, 4.92], [10.59, 9.94, 5.31], [10.59, 2.89, 5.64], [8.67, 1.63, 6.21], [8.67, 6.09, 6.59], [10.59, 4.79, 7.03], [10.59, 9.31, 7.56], [8.67, 8.02, 7.95], [8.67, 0.97, 8.5], [10.61, 11.22, 8.94], [10.59, 4.15, 9.31], [8.66, 2.89, 9.87], [8.66, 7.4, 10.2], [10.59, 6.12, 10.58], [10.62, 10.56, 11.23], [8.67, 9.28, 11.62], [8.66, 2.23, 12.17], [10.59, 0.95, 12.59], [10.58, 5.44, 12.8], [8.65, 4.24, 13.4], [8.66, 8.52, 13.85], [10.61, 7.26, 14.26], [10.56, 0.13, 14.79], [8.64, 10.38, 15.23], [8.65, 4.61, 15.76], [10.58, 5.92, 16.18], [10.59, 1.49, 16.72], [8.65, 2.74, 17.13], [8.64, 10.02, 17.59], [10.56, 11.23, 18.21], [10.58, 6.72, 18.4], [8.66, 8.01, 18.83], [8.66, 3.49, 19.37], [10.58, 4.8, 19.8], [10.57, 0.34, 20.42], [8.65, 1.62, 20.81], [8.65, 8.66, 21.13], [10.58, 9.91, 21.69], [10.58, 5.46, 22.08], [8.66, 6.76, 22.52], [8.65, 2.25, 23.05], [10.58, 3.53, 23.45], [10.58, 10.56, 23.97], [8.66, 0.31, 24.41], [8.66, 7.41, 24.8], [10.58, 8.66, 25.36], [10.58, 4.16, 25.69], [8.66, 5.44, 26.08], [8.66, 0.97, 26.69], [10.58, 2.27, 27.1], [10.58, 9.31, 27.67], [8.66, 10.61, 28.09], [8.66, 6.1, 28.3], [10.59, 7.31, 28.9], [2.94, 7.22, 14.21]], "top_of_the_easiest_route_A": [[2.89, 6.93, 0.26], [0.96, 5.62, 0.68], [0.96, 10.05, 1.24], [2.89, 8.79, 1.65], [2.89, 3.01, 29.35], [0.96, 4.27, 29.76], [0.96, 11.39, 30.32], [2.89, 1.16, 30.74], [6.74, 6.93, 0.26], [4.81, 5.62, 0.68], [4.81, 10.05, 1.24], [6.74, 8.79, 1.65], [6.74, 3.01, 29.35], [4.81, 4.27, 29.76], [4.81, 11.39, 30.32], [6.74, 1.16, 30.74], [10.59, 6.93, 0.26], [8.66, 5.62, 0.68], [8.66, 10.05, 1.24], [10.59, 8.79, 1.65], [10.59, 3.01, 29.35], [8.66, 4.27, 29.76], [8.66, 11.39, 30.32], [10.59, 1.16, 30.74], [2.89, 1.53, 2.09], [0.96, 0.33, 2.7], [0.96, 4.83, 2.9], [2.89, 3.54, 3.33], [2.89, 8.04, 3.89], [0.96, 6.74, 4.31], [0.96, 11.21, 4.91], [2.89, 9.93, 5.3], [2.89, 2.88, 5.63], [0.96, 1.63, 6.19], [0.96, 6.08, 6.58], [2.89, 4.78, 7.02], [2.89, 9.29, 7.55], [0.96, 8.01, 7.94], [0.96, 0.97, 8.47], [2.89, 11.22, 8.91], [2.89, 4.13, 9.29], [0.96, 2.88, 9.85], [0.96, 7.37, 10.19], [2.89, 6.09, 10.57], [2.88, 10.57, 11.18], [0.96, 9.26, 11.61], [0.96, 2.23, 12.15], [2.88, 0.93, 12.58], [2.89, 5.43, 12.79], [0.96, 4.22, 13.4], [0.96, 8.51, 13.85], [2.89, 7.25, 14.25], [2.87, 0.15, 14.8], [0.96, 10.37, 15.24], [0.96, 4.59, 15.77], [2.9, 5.9, 16.18], [2.9, 1.46, 16.76], [0.96, 2.73, 17.16], [0.96, 10.01, 17.6], [2.92, 11.17, 18.21], [2.9, 6.73, 18.39], [0.97, 8.0, 18.83], [0.96, 3.51, 19.39], [2.9, 4.82, 19.8], [2.9, 0.33, 20.42], [0.96, 1.61, 20.79], [0.96, 8.67, 21.13], [2.88, 9.93, 21.72], [2.89, 5.46, 22.08], [0.96, 6.76, 22.52], [0.96, 2.24, 23.05], [2.88, 3.54, 23.45], [2.88, 10.57, 23.99], [0.96, 0.32, 24.43], [0.96, 7.41, 24.8], [2.89, 8.66, 25.37], [2.88, 4.17, 25.7], [0.96, 5.45, 26.09], [0.96, 0.97, 26.7], [2.89, 2.28, 27.11], [2.89, 9.32, 27.67], [0.96, 10.61, 28.1], [0.96, 6.1, 28.31], [2.89, 7.31, 28.91], [6.74, 1.53, 2.09], [4.81, 0.33, 2.7], [4.81, 4.83, 2.9], [6.74, 3.54, 3.33], [6.74, 8.04, 3.89], [4.81, 6.74, 4.3], [4.81, 11.21, 4.92], [6.74, 9.93, 5.3], [6.74, 2.88, 5.63], [4.81, 1.62, 6.19], [4.81, 6.08, 6.58], [6.74, 4.78, 7.01], [6.74, 9.29, 7.54], [4.81, 8.01, 7.94], [4.81, 0.97, 8.47], [6.74, 11.22, 8.91], [6.74, 4.13, 9.29], [4.81, 2.88, 9.85], [4.81, 7.37, 10.18], [6.74, 6.09, 10.57], [6.74, 10.56, 11.18], [4.81, 9.26, 11.58], [4.81, 2.22, 12.15], [6.74, 0.93, 12.58], [6.74, 5.43, 12.78], [4.81, 4.22, 13.39], [4.81, 8.5, 13.82], [6.74, 7.25, 14.24], [6.74, 0.13, 14.79], [4.79, 10.39, 15.16], [4.82, 4.57, 15.75], [6.74, 5.89, 16.14], [6.74, 1.42, 16.75], [4.82, 2.72, 17.16], [4.87, 9.93, 17.47], [6.74, 11.16, 18.31], [6.74, 6.77, 18.32], [4.86, 8.05, 18.91], [4.82, 3.52, 19.39], [6.74, 4.85, 19.8], [6.74, 0.36, 20.49], [4.81, 1.64, 20.82], [4.8, 8.68, 21.2], [6.74, 9.92, 21.73], [6.74, 5.47, 22.09], [4.81, 6.76, 22.55], [4.81, 2.26, 23.06], [6.74, 3.54, 23.45], [6.74, 10.57, 24.0], [4.81, 0.32, 24.42], [4.81, 7.41, 24.82], [6.74, 8.66, 25.38], [6.74, 4.16, 25.7], [4.81, 5.44, 26.09], [4.81, 0.97, 26.7], [6.74, 2.27, 27.11], [6.74, 9.32, 27.68], [4.81, 10.61, 28.1], [4.81, 6.1, 28.31], [6.74, 7.31, 28.91], [10.59, 1.53, 2.09], [8.66, 0.33, 2.7], [8.66, 4.83, 2.9], [10.59, 3.54, 3.33], [10.59, 8.04, 3.89], [8.66, 6.74, 4.3], [8.66, 11.21, 4.92], [10.59, 9.93, 5.3], [10.59, 2.88, 5.63], [8.66, 1.62, 6.19], [8.66, 6.08, 6.58], [10.59, 4.78, 7.02], [10.59, 9.29, 7.55], [8.66, 8.01, 7.94], [8.66, 0.97, 8.47], [10.59, 11.22, 8.91], [10.59, 4.13, 9.29], [8.66, 2.88, 9.85], [8.66, 7.37, 10.18], [10.59, 6.09, 10.58], [10.59, 10.57, 11.18], [8.66, 9.26, 11.58], [8.67, 2.22, 12.15], [10.6, 0.93, 12.58], [10.59, 5.43, 12.79], [8.66, 4.22, 13.39], [8.67, 8.5, 13.82], [10.59, 7.25, 14.25], [10.6, 0.15, 14.8], [8.68, 10.38, 15.16], [8.66, 4.57, 15.75], [10.58, 5.9, 16.18], [10.58, 1.46, 16.76], [8.65, 2.72, 17.16], [8.6, 9.93, 17.48], [10.55, 11.17, 18.21], [10.58, 6.73, 18.39], [8.63, 8.05, 18.9], [8.65, 3.52, 19.39], [10.58, 4.82, 19.8], [10.58, 0.33, 20.42], [8.67, 1.64, 20.82], [8.67, 8.68, 21.19], [10.6, 9.93, 21.71], [10.59, 5.46, 22.08], [8.67, 6.76, 22.55], [8.67, 2.26, 23.06], [10.59, 3.54, 23.45], [10.59, 10.57, 23.99], [8.66, 0.32, 24.42], [8.66, 7.41, 24.82], [10.59, 8.66, 25.37], [10.59, 4.16, 25.7], [8.66, 5.44, 26.09], [8.66, 0.97, 26.7], [10.59, 2.28, 27.11], [10.59, 9.32, 27.67], [8.66, 10.61, 28.1], [8.66, 6.1, 28.31], [10.59, 7.31, 28.91], [6.72, 9.05, 18.07]]}, "notes_on_the_results": {"doubts": ["For B as an interstitial, or on a site beside an interstitial Si atom, in the perfect crystal: in r²SCAN, HSE06, DD-PBE0 and PBEsol, its lowest form has a filled level above the crystal's conduction edge, so the defect's own charge there may not be the cell's.", "For B as an interstitial, or on a site beside an interstitial Si atom, in the perfect crystal: in DD-PBE0, the program doubts its electronic state at its lowest form."]}, "run_times": ["search for forms and paths on the learned potential PET-MAD (205 atoms): 5,081 s on 16 vCPUs (AMD EPYC).", "r²SCAN relaxations of forms, paths and saddles in the DFT code, 56 runs (205 to 217 atoms): 114 to 17,572 s each on 8 vCPUs (AMD EPYC, Intel Xeon).", "search for forms and paths on the learned potential PET-MAD, 20 runs (205 to 217 atoms): 4 to 11,876 s each on 8 vCPUs (AMD EPYC, Intel Xeon).", "r²SCAN single point, with a search for lower electronic states, in the DFT code, 16 runs (204 to 217 atoms): 214 to 1,197 s each on 8 vCPUs (AMD EPYC).", "HSE06 stresses of the perfect crystal, for its lattice, in the DFT code (2 atoms): 7 s on 16 vCPUs (AMD EPYC).", "HSE06 single point, with a search for lower electronic states, in the DFT code, 6 runs (205 to 217 atoms): 22 to 35 s each on one H200.", "r²SCAN electronic permittivity of the perfect crystal (2 atoms): 3 s on 16 vCPUs (AMD EPYC).", "DD-PBE0 stresses of the perfect crystal, for its lattice, in the DFT code (2 atoms): 12 s on 16 vCPUs (AMD EPYC).", "DD-PBE0 single point, with a search for lower electronic states, in the DFT code, 7 runs (205 to 217 atoms): 25 to 37 s each on one H200.", "PBEsol stresses of the perfect crystal, for its lattice, in the DFT code (2 atoms): 3 s on 16 vCPUs (AMD EPYC).", "PBEsol single point, with a search for lower electronic states, in the DFT code, 7 runs (204 to 217 atoms): 182 to 560 s each on 8 vCPUs (AMD EPYC, Intel Xeon).", "HSE06 single point, with a search for lower electronic states, in the DFT code, 2 runs (204 to 216 atoms): 25 to 27 s each on one H100.", "DD-PBE0 single point, with a search for lower electronic states, in the DFT code (204 atoms): 27 s on one H100.", "r²SCAN band edges of the perfect crystal (2 atoms): 3 s on 16 vCPUs (AMD EPYC).", "HSE06 band edges of the perfect crystal (2 atoms): 5 s on 16 vCPUs (AMD EPYC).", "DD-PBE0 band edges of the perfect crystal (2 atoms): 5 s on 16 vCPUs (AMD EPYC).", "PBEsol band edges of the perfect crystal (2 atoms): 3 s on 16 vCPUs (AMD EPYC).", "r²SCAN single point, with a search for lower electronic states, in the DFT code, in which at least one calculation stopped for want of memory (217 atoms): 717 s on 8 vCPUs (Intel Xeon).", "r²SCAN single point, with a search for lower electronic states, in the DFT code (217 atoms): 20 s on one H200.", "PBEsol single point, with a search for lower electronic states, in the DFT code, in which at least one calculation stopped for want of memory (217 atoms): 297 s on 8 vCPUs (AMD EPYC).", "PBEsol single point, with a search for lower electronic states, in the DFT code (217 atoms): 17 s on one H200."]}